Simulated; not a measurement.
{"series": "P at the Σ3 (112)[1-10] symmetric tilt boundary of fcc metals", "what_changes": "the host", "about": "These values are gathered from the members' own records, and the series may have further members that aren't given here. A pair of members is compared in the methods that have both. The methods disagree on it if two put it in opposite orders, each by more than any stated margin, and it's otherwise too close to tell if one is within that margin. Signs are counted likewise. A percentage is null where the mean size is within the margin. Agreement between methods doesn't show that they're right.", "quantities": [{"quantity": "segregation energy, in eV: the guest's lowest form at the boundary less its lowest in the bulk, so negative where it's bound", "methods_and_checks": ["r²SCAN relaxations, from a learned potential's search, with the other methods as single points on those structures, scaled to their own lattices. They're at 0 K, with one guest in a small periodic cell. In our tests on 14 cases in metals, twice the area moved the lowest segregation energy by 0.04 eV on average (6% of the mean size, and at most 0.20 eV), and the change in the work of separation by 0.05 eV on average (5% of the mean size, and at most 0.39 eV). Harder searches on other potentials found a form over 0.05 eV lower, in the bulk or at the boundary, in none of 40 random cases, and on the faces in 1 of 40. This sort missed its lab check, of segregation energies in metals. Differences between guests' enthalpies in one metal were off by 0.43 eV, or 139% of their measured size. The median of three of our higher-energy boundaries stood for a polycrystal. Ours is the lowest site's energy at 0 K, while a measurement is made hot, and averages over many sites."], "members": [{"member": "Cu", "r²SCAN": -0.35, "PBEsol": -0.33, "RPBE": -0.3}, {"member": "Rh", "r²SCAN": -1.41, "PBEsol": -1.29, "RPBE": -1.4}, {"member": "Ir", "r²SCAN": -1.37, "PBEsol": -1.23, "RPBE": -1.26}], "agreement": {"margin": 0.05, "all methods": {"on_each_member's_sign": {"agree": 3, "disagree": 0}, "on_each_pair's_order": {"agree": 2, "disagree": 0, "too_close_to_tell": 1}}, "PBEsol against r²SCAN": {"on_each_member's_sign": {"agree": 3, "disagree": 0}, "on_each_pair's_order": {"agree": 2, "disagree": 0, "too_close_to_tell": 1}, "mean_difference": 0.0933, "mean_absolute_difference_as_percent_of_the_mean_size": 8.9, "mean_absolute_difference_in_changes_between_members_as_percent_of_their_mean_size": 11.3}, "RPBE against r²SCAN": {"on_each_member's_sign": {"agree": 3, "disagree": 0}, "on_each_pair's_order": {"agree": 2, "disagree": 0, "too_close_to_tell": 1}, "mean_difference": 0.0567, "mean_absolute_difference_as_percent_of_the_mean_size": 5.4, "mean_absolute_difference_in_changes_between_members_as_percent_of_their_mean_size": 9.4}}}, {"quantity": "change in the ideal work of separation, in eV for each guest, when the boundary is parted into two free faces, with the guest in its lowest form on or just under either face", "methods_and_checks": ["r²SCAN relaxations, from a learned potential's search, with the other methods as single points on those structures, scaled to their own lattices. They're at 0 K, with one guest in a small periodic cell. In our tests on 14 cases in metals, twice the area moved the lowest segregation energy by 0.04 eV on average (6% of the mean size, and at most 0.20 eV), and the change in the work of separation by 0.05 eV on average (5% of the mean size, and at most 0.39 eV). Harder searches on other potentials found a form over 0.05 eV lower, in the bulk or at the boundary, in none of 40 random cases, and on the faces in 1 of 40. This sort passed its lab check, of the sign of a guest's effect on cohesion in metals. Most of those measurements are loose, and the size of the change is unchecked."], "members": [{"member": "Cu", "r²SCAN": -1.01, "PBEsol": -0.88, "RPBE": -0.79}, {"member": "Rh", "r²SCAN": -1.11, "PBEsol": -1.14, "RPBE": -0.91}, {"member": "Ir", "r²SCAN": -2.58, "PBEsol": -2.57, "RPBE": -2.34}], "agreement": {"margin": 0.05, "all methods": {"on_each_member's_sign": {"agree": 3, "disagree": 0}, "on_each_pair's_order": {"agree": 3, "disagree": 0}}, "PBEsol against r²SCAN": {"on_each_member's_sign": {"agree": 3, "disagree": 0}, "on_each_pair's_order": {"agree": 3, "disagree": 0}, "mean_difference": 0.0367, "mean_absolute_difference_as_percent_of_the_mean_size": 3.6, "mean_absolute_difference_in_changes_between_members_as_percent_of_their_mean_size": 10.2}, "RPBE against r²SCAN": {"on_each_member's_sign": {"agree": 3, "disagree": 0}, "on_each_pair's_order": {"agree": 3, "disagree": 0}, "mean_difference": 0.22, "mean_absolute_difference_as_percent_of_the_mean_size": 14.0, "mean_absolute_difference_in_changes_between_members_as_percent_of_their_mean_size": 2.5}}}]}